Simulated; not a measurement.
{"series": "Ordered monolayers: R–PO(OH)₂ → RPO₃* + H₂; bare Cu(100); 4.51 molecules per nm²", "what_changes": "the tail", "about": "These values are gathered from the members' own records, and the series may have further members that aren't given here. A pair of members is compared in the methods that have both. The methods disagree on it if two put it in opposite orders, each by more than any stated margin, and it's otherwise too close to tell if one is within that margin. Signs are counted likewise. A percentage is null where the mean size is within the margin. Agreement between methods doesn't show that they're right.", "quantities": [{"quantity": "the energy of the equation, per molecule, in eV", "methods_and_checks": ["Plane-wave PAW DFT in VASP 6.6.1, at 0 K with no vibrations. rev-vdW-DF2 relaxed the structures, and r²SCAN+rVV10, optB88-vdW and BEEF-vdW are single points on those. These calculations missed our marks against measured monolayers, as their changes of work function are off by 69 to 87%, mostly too negative, and their energies are unchecked. A second, harder search of 55 random layers found a packing over 0.1 eV lower for 3 of them, by up to 0.3 eV (16%). It moved their changes of work function, which depend strongly on the packing, by about 0.14 eV (12%) on average, and by up to 1.6 eV."], "members": [{"member": "R = butyl", "note": "This layer is overcrowded: in rev-vdW-DF2 that of 3.94 per nm², at -1.54 eV a molecule, is lower even per area.", "rev-vdW-DF2": -1.23, "r²SCAN+rVV10": -1.67, "optB88-vdW": -1.51, "BEEF-vdW": -0.71}, {"member": "R = phenyl", "note": "This layer is overcrowded: in rev-vdW-DF2 that of 3.94 per nm², at -1.59 eV a molecule, is lower even per area.", "rev-vdW-DF2": -1.33, "r²SCAN+rVV10": -1.79, "optB88-vdW": -1.62, "BEEF-vdW": -0.76}, {"member": "R = octyl", "note": "This layer is overcrowded: in rev-vdW-DF2 that of 3.94 per nm², at -1.86 eV a molecule, is lower even per area.", "rev-vdW-DF2": -1.57, "r²SCAN+rVV10": -2.01, "optB88-vdW": -1.98, "BEEF-vdW": -1.01}, {"member": "R = dodecyl", "note": "This layer is overcrowded: in rev-vdW-DF2 that of 3.94 per nm², at -2.20 eV a molecule, is lower even per area.", "rev-vdW-DF2": -1.91, "r²SCAN+rVV10": -2.34, "optB88-vdW": -2.45, "BEEF-vdW": -1.32}, {"member": "R = octadecyl", "rev-vdW-DF2": -2.42, "r²SCAN+rVV10": -2.85, "optB88-vdW": -3.19, "BEEF-vdW": -1.71}], "agreement": {"margin": 0.1, "all methods": {"on_each_member's_sign": {"agree": 5, "disagree": 0}, "on_each_pair's_order": {"agree": 9, "disagree": 0, "too_close_to_tell": 1}}, "r²SCAN+rVV10 against rev-vdW-DF2": {"on_each_member's_sign": {"agree": 5, "disagree": 0}, "on_each_pair's_order": {"agree": 9, "disagree": 0, "too_close_to_tell": 1}, "mean_difference": -0.44, "mean_absolute_difference_as_percent_of_the_mean_size": 26.0, "mean_absolute_difference_in_changes_between_members_as_percent_of_their_mean_size": 2.4}, "optB88-vdW against rev-vdW-DF2": {"on_each_member's_sign": {"agree": 5, "disagree": 0}, "on_each_pair's_order": {"agree": 9, "disagree": 0, "too_close_to_tell": 1}, "mean_difference": -0.458, "mean_absolute_difference_as_percent_of_the_mean_size": 27.1, "mean_absolute_difference_in_changes_between_members_as_percent_of_their_mean_size": 41.6}, "BEEF-vdW against rev-vdW-DF2": {"on_each_member's_sign": {"agree": 5, "disagree": 0}, "on_each_pair's_order": {"agree": 9, "disagree": 0, "too_close_to_tell": 1}, "mean_difference": 0.59, "mean_absolute_difference_as_percent_of_the_mean_size": 34.9, "mean_absolute_difference_in_changes_between_members_as_percent_of_their_mean_size": 13.9}}}, {"quantity": "the change of work function, in eV", "methods_and_checks": ["Plane-wave PAW DFT in VASP 6.6.1, at 0 K with no vibrations. rev-vdW-DF2 relaxed the structures, and r²SCAN+rVV10, optB88-vdW and BEEF-vdW are single points on those. These calculations missed our marks against measured monolayers, as their changes of work function are off by 69 to 87%, mostly too negative, and their energies are unchecked. A second, harder search of 55 random layers found a packing over 0.1 eV lower for 3 of them, by up to 0.3 eV (16%). It moved their changes of work function, which depend strongly on the packing, by about 0.14 eV (12%) on average, and by up to 1.6 eV."], "members": [{"member": "R = butyl", "note": "This layer is overcrowded: in rev-vdW-DF2 that of 3.94 per nm², at -1.54 eV a molecule, is lower even per area.", "rev-vdW-DF2": -0.04, "r²SCAN+rVV10": 0.06, "optB88-vdW": 0.02, "BEEF-vdW": 0.22}, {"member": "R = phenyl", "note": "This layer is overcrowded: in rev-vdW-DF2 that of 3.94 per nm², at -1.59 eV a molecule, is lower even per area.", "rev-vdW-DF2": -0.14, "r²SCAN+rVV10": -0.05, "optB88-vdW": -0.08, "BEEF-vdW": 0.1}, {"member": "R = octyl", "note": "This layer is overcrowded: in rev-vdW-DF2 that of 3.94 per nm², at -1.86 eV a molecule, is lower even per area.", "rev-vdW-DF2": -0.04, "r²SCAN+rVV10": 0.06, "optB88-vdW": 0.03, "BEEF-vdW": 0.21}, {"member": "R = dodecyl", "note": "This layer is overcrowded: in rev-vdW-DF2 that of 3.94 per nm², at -2.20 eV a molecule, is lower even per area.", "rev-vdW-DF2": -0.03, "r²SCAN+rVV10": 0.07, "optB88-vdW": 0.0, "BEEF-vdW": 0.22}, {"member": "R = octadecyl", "rev-vdW-DF2": -0.04, "r²SCAN+rVV10": 0.06, "optB88-vdW": 0.02, "BEEF-vdW": 0.21}], "agreement": {"margin": 0.3, "all methods": {"on_each_member's_sign": {"agree": 0, "disagree": 0, "too_close_to_tell": 5}, "on_each_pair's_order": {"agree": 0, "disagree": 0, "too_close_to_tell": 10}}, "r²SCAN+rVV10 against rev-vdW-DF2": {"on_each_member's_sign": {"agree": 0, "disagree": 0, "too_close_to_tell": 5}, "on_each_pair's_order": {"agree": 0, "disagree": 0, "too_close_to_tell": 10}, "mean_difference": 0.098, "mean_absolute_difference_as_percent_of_the_mean_size": null, "mean_absolute_difference_in_changes_between_members_as_percent_of_their_mean_size": null}, "optB88-vdW against rev-vdW-DF2": {"on_each_member's_sign": {"agree": 0, "disagree": 0, "too_close_to_tell": 5}, "on_each_pair's_order": {"agree": 0, "disagree": 0, "too_close_to_tell": 10}, "mean_difference": 0.056, "mean_absolute_difference_as_percent_of_the_mean_size": null, "mean_absolute_difference_in_changes_between_members_as_percent_of_their_mean_size": null}, "BEEF-vdW against rev-vdW-DF2": {"on_each_member's_sign": {"agree": 0, "disagree": 0, "too_close_to_tell": 5}, "on_each_pair's_order": {"agree": 0, "disagree": 0, "too_close_to_tell": 10}, "mean_difference": 0.25, "mean_absolute_difference_as_percent_of_the_mean_size": null, "mean_absolute_difference_in_changes_between_members_as_percent_of_their_mean_size": null}}}]}